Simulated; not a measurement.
{"material": "Fm-3m Co₂FeAl(100) on Pmc2₁ InGaN₂(100) [wurtzite (11-20)]", "family": "metals on semiconductors and insulators", "design": {"substrate": "InGaN2", "film": "Co2FeAl", "fit": 1}, "method": "One abrupt interface between two stoichiometric slabs in vacuum, at 0 K, with the film strained to the substrate. Indices are on the axes of each space group's standard setting. Each crystal was relaxed beforehand in r²SCAN+rVV10 in VASP. The learned potential PET-MAD ranked its faces and endings, and with D3 chose the arrangement, and but for magnetic metals and some other magnets set the film's thinning and inner displacements and each slab's far face, which DFT holds as they are. r²SCAN+rVV10 in our DFT code (PAW, 480 eV, dipole correction) relaxed up to 6 Å on each side of the interface, and the same atoms of each slab alone, for up to three pairs of endings. The values are those of the pair with the highest work of separation less the cost of its two cuts, which is the potential's less what the bare slabs gain in DFT. Band edges are those of the unstrained bulk crystals in HSE06, plus any spin–orbit shift from r²SCAN in VASP, lined up by the atoms' potentials in each slab's middle, and followed to the interface along any field there.", "check_against_measurements": {"summary": "The barriers were compared with published measurements on 249 pairs, whatever face was measured and with a pair's two barriers related by its measured gap, and were 0.45 eV off for electrons and 0.53 for holes (root mean square), with the largest misses on wide gaps. Their differences between two substrates under one metal beat predicting none, though for electrons only narrowly without the gaps of over 5 eV, but those between two metals on one substrate didn't: they were 0.44 eV off against 0.38, though 70% of those measured at 0.2 eV or more had the right sign. The works were compared with those of 62 pairs, mostly from liquid drops on ceramics or glass and then raised by 28% (the median by which the solid metals' calculated surface energies exceed their liquids' measured surface tensions), and were 0.76 J/m² too high on average, most of all on nitrides, SiC and diamond, and their differences were worse than predicting none (1.04 against 0.54 J/m²). The dipole is unchecked. Where two metals' barriers were calculated to differ by 0.65 eV or more, the measured difference was typically a third of that, so a ranking of metals is the calculation's, and may not hold in real contacts. The 25 electron barriers that were calculated at 0.6 eV or less, with 1.5 eV or more for holes, were 0.5 eV too low on average. About a fifth of the library was added after this comparison: most of its magnets, ordered alloys and semimetals, every crystal of over 24 atoms, and those with Pr, Nd or a noble gas. Eleven electron barriers with those metals, seven of them Cr's, were then 0.77 eV off, or 0.43 without Cr on BN, which was 2.2 eV too low. Three more were stopped unfinished.", "properties": {"electron barrier": {"bar": "missed, with an error in a change of substrate of 0.63 eV, against a bar of 0.40 and 1.31 for predicting no change", "least_change_taken_as_resolved": "0.65 eV"}, "hole barrier": {"bar": "missed, with an error in a change of substrate of 0.80 eV, against a bar of 0.40 and 1.71 for predicting no change", "least_change_taken_as_resolved": "0.8 eV"}}, "failed": {"a barrier's change between two metals on one substrate": "an error of 0.44 eV, against a bar of 0.40 and 0.38 for predicting no change", "work of separation": "an error in a change of 1.04 J/m², against a bar of 0.45 and 0.54 for predicting no change"}}, "known_limit": "Against measurements of liquid metals on crystals with a gap, this method's works of separation did worse than predicting no change. They are those of ideal, clean faces, and can be many times the measured ones, above all on diamond, SiC and nitrides.", "warnings": ["Under this face, InGaN₂'s ordered cell has planes with unlike shares of In and Ga, where a random alloy's are alike. So its bare levels and the values belong to this ordering and ending, and needn't be the alloy's.", "InGaN₂ is a small ordered cell, which stands for a crystal whose mixed atoms are usually disordered. Its gap and band edges may differ from a random one's by a few tenths of an eV.", "Nothing tests how far the two crystals would react in time, or whether this interface could be grown. Other faces, endings or oxygen contents can give very different values."], "caution": "Some of these results are doubtful; see the notes after them.", "substrate": {"formula": "InGaN2", "space_group": "Pmc2_1", "lattice_lengths_A": [3.341, 5.848, 5.45], "face": "(100)", "cells_in_the_ending": 1, "outer_planes_before_relaxing": "Ga₂N₂, In₂N₂ at 1.7 Å", "on_the_relaxed_bare_face": "each element's outermost atom lies at a depth of 0.0 Å for N, 0.3 Å for Ga and 1.6 Å for In", "hse06_gap_eV": 1.59, "r2scan_rvv10_gap_without_spin_orbit_coupling_eV": 0.82, "spin_orbit_coupling_included": true, "bare_ionisation_energy_eV": 6.71, "bare_electron_affinity_eV": 5.12}, "film": {"formula": "Co2FeAl", "space_group": "Fm-3m", "lattice_lengths_A": [5.644, 5.644, 5.644], "face": "(100)", "cells_in_the_ending": 1, "outer_planes_before_relaxing": "Co₂, FeAl at 1.4 Å, Co₂ at 2.8 Å", "on_the_relaxed_bare_face": "each element's outermost atom lies at a depth of 0.0 Å for Co, 1.5 Å for Al and 1.5 Å for Fe", "note": "The lattice lengths are the unstrained crystal's, and the bare levels the strained film's.", "bare_work_function_eV": 4.21}, "fit": "2 cells of Co₂FeAl(100) on 1 of InGaN₂(100), with [010] along [001], in 31.9 Å² and 96 atoms; the film is strained by +3.6% and −3.4% in the plane and −0.1% along its normal", "values": {"electron_barrier_eV": -0.17, "hole_barrier_eV": 1.76, "work_of_separation_J_per_m2": 2.49, "shortest_distance_across_A": 1.89, "interface_dipole_eV": -0.74}, "standard_errors": {"electron_barrier_eV": 0.2, "hole_barrier_eV": 0.2, "interface_dipole_eV": 0.2}, "definitions": {"electron_barrier_eV": "The substrate's conduction edge less the Fermi level.", "hole_barrier_eV": "The Fermi level less the substrate's valence edge.", "work_of_separation_J_per_m2": "The energy to part the interface into two relaxed slabs, with the film still strained.", "shortest_distance_across_A": "The shortest distance between an atom of the substrate and one of the film.", "interface_dipole_eV": "How far joining raises the film's levels against the substrate's, from where a common vacuum level puts them.", "standard_errors": "Rough allowances for tied endings, a field in a slab, charge in r²SCAN's bands or a semimetal's gap on the k-mesh. They aren't statistical, and leave out the method's own error."}, "search": ["the learned potential PET-MAD, with D3's dispersion, relaxed 32 placings of 4 pairs of endings, and has a work of separation of 2.34 J/m² for this one", "InGaN₂ ends, before relaxing and in one cell of its face, in Ga₂N₂, In₂N₂ at 1.7 Å", "Co₂FeAl ends, before relaxing and in one cell of its face, in Co₂, FeAl at 1.4 Å, Co₂ at 2.8 Å", "InGaN₂'s indices are on its ordered cell's axes, and its (100) is the (11-20) face of its parent wurtzite", "the potential has no spin, and was given Ni in place of Co and Cr in place of Fe", "in the search, ferromagnetic Co₂FeAl kept its bulk's structure throughout"], "other_endings": ["in the same DFT with Co₂FeAl ending in FeAl, Co₂ at 1.4 Å, FeAl at 2.8 Å, which ranks 0.39 J/m² behind: electron barrier 0.05 eV, hole barrier 1.55 eV, dipole −1.14 eV and work of separation 2.06 J/m², with a bare work function of 4.03 eV for Co₂FeAl and Fe–N nearest across (its joined cell's furthest atom, of Ga, moved 0.15 Å; less sure, for charge in r²SCAN's own bands)", "in the same DFT with InGaN₂ ending in In₂N₂, Ga₂N₂ at 1.7 Å and Co₂FeAl ending in FeAl, Co₂ at 1.4 Å, FeAl at 2.8 Å, which ranks 0.42 J/m² behind: electron barrier 0.06 eV, hole barrier 1.53 eV, dipole +0.03 eV and work of separation 2.02 J/m², with a bare ionisation energy of 5.53 eV for InGaN₂, a bare work function of 4.03 eV for Co₂FeAl and Fe–N nearest across (its joined cell's furthest atom, of Fe, moved 0.23 Å; less sure, for charge in r²SCAN's own bands)"], "bonding": "shortest distance across 1.89 Å (Co–N, the film's atom first); contacts within 1.17 times their covalent radii and 0.7 Å of both atoms' shortest: Co–N 6.3 per nm² at 1.89–1.90 Å, Co–Ga 12.6 per nm² at 2.43–2.54 Å", "structure": {"cell_A": [[5.45, 0.0, 0.0], [0.0, 5.848, 0.0], [0.0, 0.0, 50.4]], "symbols": "In In N N Ga Ga N N In In N N Ga Ga N N In In N N Ga Ga N N In In N N Ga Ga N N In In N N Ga Ga N N In In N N Ga Ga N N In In N N Ga Ga N N Fe Al Co Co Fe Al Co Co Fe Al Co Co Fe Al Co Co Fe Al Co Co Fe Al Co Co Fe Al Co Co Fe Al Co Co Fe Al Co Co Fe Al Co Co", "substrate_atoms": 56, "positions_from_the_learned_potential_A": [[0.11, 4.96, 7.22], [2.84, 0.89, 7.22], [2.16, 4.76, 7.11], [4.89, 1.09, 7.11], [2.73, 3.87, 8.73], [0.0, 1.98, 8.73], [4.67, 3.75, 8.72], [1.95, 2.1, 8.72], [0.0, 4.83, 10.43], [2.73, 1.01, 10.43], [2.18, 4.77, 10.43], [4.9, 1.08, 10.43], [2.73, 3.86, 12.09], [0.01, 1.99, 12.09], [4.68, 3.76, 12.09], [1.95, 2.09, 12.09], [0.0, 4.84, 13.76], [2.73, 1.01, 13.76], [2.17, 4.77, 13.76], [4.9, 1.08, 13.76], [2.73, 3.86, 15.43], [0.01, 1.99, 15.43], [4.68, 3.76, 15.43], [1.95, 2.09, 15.43], [0.0, 4.84, 17.1], [2.73, 1.01, 17.1], [2.17, 4.77, 17.1], [4.9, 1.08, 17.1], [2.73, 3.86, 18.77], [0.01, 1.99, 18.77], [4.68, 3.76, 18.77], [1.95, 2.09, 18.77], [0.0, 4.84, 20.44], [2.73, 1.01, 20.44], [2.17, 4.77, 20.44], [4.9, 1.08, 20.44], [2.73, 3.86, 22.11], [0.01, 1.99, 22.11], [4.68, 3.76, 22.11], [1.95, 2.09, 22.11], [0.0, 4.84, 23.78], [2.73, 1.01, 23.78], [2.17, 4.77, 23.78], [4.9, 1.08, 23.78], [2.73, 3.85, 25.41], [0.01, 2.0, 25.41], [4.68, 3.78, 25.48], [1.95, 2.07, 25.48], [5.44, 4.87, 27.17], [2.71, 0.98, 27.16], [2.14, 4.76, 27.06], [4.87, 1.08, 27.06], [2.69, 3.81, 28.65], [5.42, 2.06, 28.62], [4.61, 3.79, 28.83], [1.89, 2.06, 28.8], [0.1, 3.0, 43.29], [0.1, 0.07, 43.29], [1.46, 4.46, 41.88], [4.19, 4.46, 41.88], [0.1, 0.07, 40.47], [0.1, 3.0, 40.47], [4.19, 4.46, 39.06], [1.46, 4.46, 39.06], [0.1, 3.0, 37.65], [0.1, 0.07, 37.65], [1.46, 4.46, 36.24], [4.19, 4.46, 36.24], [0.1, 0.07, 34.83], [0.1, 3.0, 34.83], [4.19, 4.46, 33.42], [1.46, 4.46, 33.42], [0.1, 3.0, 32.01], [0.1, 0.07, 32.01], [1.46, 4.46, 30.6], [4.19, 4.46, 30.6], [2.83, 0.07, 43.29], [2.83, 3.0, 43.29], [4.19, 1.53, 41.88], [1.46, 1.53, 41.88], [2.83, 3.0, 40.47], [2.83, 0.07, 40.47], [1.46, 1.53, 39.06], [4.19, 1.53, 39.06], [2.83, 0.07, 37.65], [2.83, 3.0, 37.65], [4.19, 1.53, 36.24], [1.46, 1.53, 36.24], [2.83, 3.0, 34.83], [2.83, 0.07, 34.83], [1.46, 1.53, 33.42], [4.19, 1.53, 33.42], [2.83, 0.07, 32.01], [2.83, 3.0, 32.01], [4.19, 1.53, 30.6], [1.46, 1.53, 30.6]], "relaxed_positions_A": [[0.11, 4.96, 7.22], [2.84, 0.89, 7.22], [2.16, 4.76, 7.11], [4.89, 1.09, 7.11], [2.73, 3.87, 8.73], [0.0, 1.98, 8.73], [4.67, 3.75, 8.72], [1.95, 2.1, 8.72], [0.0, 4.83, 10.43], [2.73, 1.01, 10.43], [2.18, 4.77, 10.43], [4.9, 1.08, 10.43], [2.73, 3.86, 12.09], [0.01, 1.99, 12.09], [4.68, 3.76, 12.09], [1.95, 2.09, 12.09], [0.0, 4.84, 13.76], [2.73, 1.01, 13.76], [2.17, 4.77, 13.76], [4.9, 1.08, 13.76], [2.73, 3.86, 15.43], [0.01, 1.99, 15.43], [4.68, 3.76, 15.43], [1.95, 2.09, 15.43], [0.0, 4.84, 17.1], [2.73, 1.01, 17.1], [2.17, 4.77, 17.1], [4.9, 1.08, 17.1], [2.73, 3.86, 18.77], [0.01, 1.99, 18.77], [4.68, 3.76, 18.77], [1.95, 2.09, 18.77], [0.0, 4.84, 20.44], [2.73, 1.01, 20.44], [2.17, 4.77, 20.44], [4.9, 1.08, 20.44], [2.73, 3.86, 22.11], [0.01, 1.99, 22.11], [4.68, 3.76, 22.11], [1.95, 2.09, 22.11], [0.0, 4.84, 23.78], [2.73, 1.01, 23.78], [2.17, 4.77, 23.78], [4.9, 1.08, 23.78], [2.73, 3.85, 25.43], [0.01, 2.0, 25.42], [4.68, 3.77, 25.47], [1.95, 2.08, 25.47], [5.43, 4.86, 27.16], [2.7, 0.99, 27.17], [2.14, 4.77, 27.06], [4.86, 1.08, 27.05], [2.66, 3.87, 28.71], [5.37, 2.0, 28.69], [4.61, 3.78, 28.8], [1.9, 2.07, 28.83], [0.07, 2.93, 43.31], [0.07, 0.0, 43.31], [1.44, 4.39, 41.9], [4.16, 4.39, 41.9], [0.07, 0.0, 40.49], [0.07, 2.93, 40.49], [4.16, 4.39, 39.08], [1.44, 4.39, 39.08], [0.07, 2.93, 37.67], [0.07, 0.0, 37.67], [1.44, 4.39, 36.26], [4.16, 4.39, 36.26], [0.07, 0.01, 34.85], [0.07, 2.92, 34.86], [4.17, 4.38, 33.44], [1.43, 4.37, 33.45], [0.08, 2.91, 32.03], [0.06, 0.04, 32.1], [1.35, 4.49, 30.65], [4.3, 4.45, 30.55], [2.8, 0.0, 43.31], [2.8, 2.93, 43.31], [4.16, 1.47, 41.9], [1.44, 1.47, 41.9], [2.8, 2.93, 40.49], [2.8, 0.0, 40.49], [1.44, 1.47, 39.08], [4.16, 1.47, 39.08], [2.8, 0.0, 37.67], [2.8, 2.93, 37.67], [4.16, 1.47, 36.26], [1.44, 1.47, 36.26], [2.8, 2.93, 34.86], [2.8, -0.0, 34.85], [1.45, 1.47, 33.43], [4.15, 1.48, 33.44], [2.79, -0.06, 32.03], [2.81, 2.97, 32.01], [4.11, 1.37, 30.68], [1.5, 1.39, 30.55]], "largest_force_eV_per_A": 0.079}, "notes_on_the_results": {"warnings": ["The Fermi level has reached r²SCAN's own conduction band, whose carriers hold it back, so the barriers are less sure. The edges are read just behind the relaxed atoms.", "A negative barrier's size isn't reliable, since the edges were corrected after the charge had settled, and the k-mesh misses the band's extremum. It means that there is little or no barrier, and that the other is about the gap."]}, "run_times": ["structure search with the learned potential PET-MAD and D3 (96 atoms): 217 s on 16 vCPUs (AMD EPYC).", "r²SCAN+rVV10 potentials and edges of a bulk crystal in our DFT code (8 atoms): 4 s on 16 vCPUs (AMD EPYC).", "HSE06 band edges of a bulk crystal in our DFT code (8 atoms): 22 s on 16 vCPUs (AMD EPYC).", "r²SCAN+rVV10 relaxation of a slab in our DFT code, 7 runs (40 to 96 atoms): 69 to 2,663 s each on 16 vCPUs (Intel Xeon).", "r²SCAN+rVV10 single point of a slab in our DFT code, 3 runs (96 atoms): 394 to 483 s each on 60 vCPUs (Intel Xeon).", "r²SCAN+rVV10 single point of a slab in our DFT code, 4 runs (40 to 56 atoms): 57 to 186 s each on 16 vCPUs (AMD EPYC, Intel Xeon)."]}